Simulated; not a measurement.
{"material": "I-42d CuAlTe₂(110) on I4/mmm CsAuCl₃(112)", "family": "junctions of semiconductors and insulators", "design": {"substrate": "CsAuCl3", "film": "CuAlTe2", "fit": 1}, "method": "One abrupt interface between two stoichiometric slabs in vacuum, at 0 K, with the film strained to the substrate. Indices are on the axes of each space group's standard setting. Each crystal was relaxed beforehand in r²SCAN+rVV10 in VASP. The learned potential PET-MAD ranked its faces and endings, and with D3 chose the arrangement, and but for magnetic metals and some other magnets set the film's thinning and inner displacements and each slab's far face, which DFT holds as they are. r²SCAN+rVV10 in our DFT code (PAW, 480 eV, dipole correction) relaxed up to 6 Å on each side of the interface, and the same atoms of each slab alone, for up to three pairs of endings. The values are those of the pair with the highest work of separation less the cost of its two cuts, which is the potential's less what the bare slabs gain in DFT. Band edges are those of the unstrained bulk crystals in HSE06, plus any spin–orbit shift from r²SCAN in VASP, lined up by the atoms' potentials in each slab's middle, and followed to the interface along any field there.", "check_against_measurements": {"summary": "The valence offsets were compared with published measurements on 103 pairs, whatever face was measured, and the conduction offsets on 40, many of them derived from measured gaps. They were 0.91 and 0.93 eV off (root mean square). Half of the valence offsets were within 0.38 eV, but 19 missed by over 1 eV, and the worst by 3.9 eV. Sorted afterwards, those with a face that is said to be made neutral by a partly filled plane, or with a warning of a field, did no better than predicting no change, and those with a gap of over 6 eV were about 1.2 eV off. The work and the dipole are unchecked. About a fifth of the library was added after this comparison: most of its magnets, ordered alloys and semimetals, every crystal of over 24 atoms, and those with Pr, Nd or a noble gas.", "properties": {"valence offset": {"bar": "missed, with a mean error in a change of 0.92 eV, against a bar of 0.35 and 1.76 for predicting no change", "least_change_taken_as_resolved": "0.95 eV"}, "conduction offset": {"bar": "missed, with a mean error in a change of 0.70 eV, against a bar of 0.35 and 1.42 for predicting no change", "least_change_taken_as_resolved": "0.95 eV"}}}, "known_limit": "Our DFT code often warns that a k-mesh, which is shifted off Γ, lacks the crystal's symmetry. For 107 bulk crystals with that warning, the HSE06 gaps were within 0.1 eV of VASP's. Its effect on the slabs is untested.", "warnings": ["Nothing tests how far the two crystals would react in time, or whether this interface could be grown. Other faces, endings or oxygen contents can give very different values."], "caution": "Some of these results are doubtful; see the notes after them.", "substrate": {"formula": "CsAuCl3", "space_group": "I4/mmm", "lattice_lengths_A": [7.327, 7.327, 10.779], "face": "(112)", "cells_in_the_ending": 1, "outer_planes_before_relaxing": "Cl₂, Cs₂Au₂Cl₂ at 1.7 Å", "on_the_relaxed_bare_face": "each element's outermost atom lies at a depth of 0.0 Å for Cl, 1.5 Å for Au and 1.7 Å for Cs", "hse06_gap_eV": 0.84, "r2scan_rvv10_gap_without_spin_orbit_coupling_eV": 0.47, "spin_orbit_coupling_included": true, "bare_ionisation_energy_eV": 6.47, "bare_electron_affinity_eV": 5.63}, "film": {"formula": "CuAlTe2", "space_group": "I-42d", "lattice_lengths_A": [6.017, 6.017, 11.96], "face": "(110)", "cells_in_the_ending": 1, "outer_planes_before_relaxing": "CuAlTe₂, CuAlTe₂ at 2.2 Å", "on_the_relaxed_bare_face": "each element's outermost atom lies at a depth of 0.0 Å for Te, 1.0 Å for Cu and 1.2 Å for Al", "note": "The lattice lengths are the unstrained crystal's, and the bare levels the strained film's.", "hse06_gap_eV": 2.11, "r2scan_rvv10_gap_without_spin_orbit_coupling_eV": 1.69, "spin_orbit_coupling_included": true, "bare_ionisation_energy_eV": 5.35, "bare_electron_affinity_eV": 3.24}, "fit": "3 cells of CuAlTe₂(110) on 2 of CsAuCl₃(112), with [1-11] along [11-1], in 154.9 Å² and 228 atoms; the film is strained by +1.9% and −0.4% in the plane and −0.6% along its normal", "values": {"valence_offset_eV": 0.35, "conduction_offset_eV": 1.62, "work_of_separation_J_per_m2": 0.58, "shortest_distance_across_A": 2.15, "interface_dipole_eV": -0.77, "alignment": "staggered (type II), with the lower conduction edge in CsAuCl₃ and the higher valence edge in CuAlTe₂"}, "standard_errors": {"valence_offset_eV": 0.2, "conduction_offset_eV": 0.2, "interface_dipole_eV": 0.2}, "definitions": {"valence_offset_eV": "The film's valence edge less the substrate's.", "conduction_offset_eV": "The film's conduction edge less the substrate's.", "work_of_separation_J_per_m2": "The energy to part the interface into two relaxed slabs, with the film still strained.", "shortest_distance_across_A": "The shortest distance between an atom of the substrate and one of the film.", "interface_dipole_eV": "How far joining raises the film's levels against the substrate's, from where a common vacuum level puts them.", "standard_errors": "Rough allowances for tied endings, a field in a slab, charge in r²SCAN's bands or a semimetal's gap on the k-mesh. They aren't statistical, and leave out the method's own error."}, "search": ["the learned potential PET-MAD, with D3's dispersion, relaxed 32 placings, and has a work of separation of 0.67 J/m² for this one", "CsAuCl₃ ends, before relaxing and in one cell of its face, in Cl₂, Cs₂Au₂Cl₂ at 1.7 Å", "CuAlTe₂ ends, before relaxing and in one cell of its face, in CuAlTe₂, CuAlTe₂ at 2.2 Å"], "other_endings": [], "bonding": "shortest distance across 2.15 Å (Al–Cl, the film's atom first); contacts within 1.17 times their covalent radii and 0.7 Å of both atoms' shortest: Al–Cl 1.9 per nm² at 2.15–2.20 Å, Cu–Cl 1.9 per nm² at 2.32–2.36 Å, Te–Au 1.3 per nm² at 2.55–2.84 Å, Te–Cs 1.3 per nm² at 3.72–3.78 Å", "structure": {"cell_A": [[7.476, 0.0, 0.0], [0.0, 20.723, 0.0], [0.0, 0.0, 56.0]], "symbols": "Cl Cl Cs Cs Au Au Cl Cl Cl Cl Cl Cl Cs Cs Au Au Cl Cl Cl Cl Cl Cl Cs Cs Au Au Cl Cl Cl Cl Cl Cl Cs Cs Au Au Cl Cl Cl Cl Cl Cl Cs Cs Au Au Cl Cl Cl Cl Cl Cl Cs Cs Au Au Cl Cl Cl Cl Cl Cl Cs Cs Au Au Cl Cl Cl Cl Cl Cl Cs Cs Au Au Cl Cl Cl Cl Cl Cl Cs Cs Au Au Cl Cl Cl Cl Cl Cl Cs Cs Au Au Cl Cl Cl Cl Cl Cl Cs Cs Au Au Cl Cl Cl Cl Cl Cl Cs Cs Au Au Cl Cl Cl Cl Te Cu Al Te Te Cu Al Te Te Cu Al Te Te Cu Al Te Te Cu Al Te Te Cu Al Te Te Cu Al Te Te Cu Al Te Te Cu Al Te Te Cu Al Te Te Cu Al Te Te Cu Al Te Te Cu Al Te Te Cu Al Te Te Cu Al Te Te Cu Al Te Te Cu Al Te Te Cu Al Te Te Cu Al Te Te Cu Al Te Te Cu Al Te Te Cu Al Te Te Cu Al Te Te Cu Al Te Te Cu Al Te Te Cu Al Te Te Cu Al Te", "substrate_atoms": 120, "positions_from_the_learned_potential_A": [[2.5, 20.72, 7.56], [6.34, 5.17, 7.54], [0.66, 2.61, 9.27], [0.66, 7.75, 9.27], [4.56, 5.18, 8.99], [4.32, 20.72, 9.03], [4.38, 7.99, 9.04], [4.38, 2.37, 9.03], [2.78, 5.18, 10.48], [6.05, 0.0, 10.61], [6.42, 5.18, 11.22], [2.25, 20.72, 11.29], [4.33, 7.77, 12.89], [4.33, 2.59, 12.89], [0.59, -0.0, 12.89], [0.59, 5.18, 12.89], [0.59, 2.83, 12.89], [0.59, 7.53, 12.89], [6.4, -0.0, 14.49], [2.22, 5.18, 14.58], [2.55, -0.0, 14.93], [5.85, 5.18, 15.02], [0.44, 2.59, 16.62], [0.44, 7.77, 16.62], [4.18, 5.18, 16.62], [4.18, -0.0, 16.62], [4.18, 8.01, 16.62], [4.18, 2.35, 16.62], [2.51, 5.18, 18.22], [5.81, -0.0, 18.32], [6.14, 5.18, 18.66], [1.96, -0.0, 18.75], [4.03, 7.77, 20.36], [4.03, 2.59, 20.36], [0.3, -0.0, 20.36], [0.3, 5.18, 20.36], [0.3, 2.83, 20.36], [0.3, 7.53, 20.36], [6.1, -0.0, 21.96], [1.93, 5.18, 22.05], [2.26, -0.0, 22.4], [5.55, 5.18, 22.49], [0.14, 2.65, 24.04], [0.12, 7.74, 24.01], [3.86, 5.21, 24.1], [3.9, 20.72, 24.09], [3.85, 8.01, 24.02], [3.87, 2.37, 23.99], [2.15, 5.23, 25.69], [5.64, 20.69, 25.72], [5.78, 5.28, 25.96], [1.68, 20.43, 26.94], [4.03, 7.66, 27.52], [3.94, 2.54, 27.36], [0.12, 0.08, 28.67], [7.32, 5.08, 28.17], [0.1, 2.86, 27.55], [7.27, 7.21, 29.15], [5.19, 10.56, 29.62], [2.54, 4.25, 29.84], [2.5, 10.36, 7.56], [6.34, 15.54, 7.54], [0.66, 12.97, 9.27], [0.66, 18.11, 9.27], [4.56, 15.54, 8.99], [4.32, 10.36, 9.03], [4.38, 18.35, 9.04], [4.38, 12.73, 9.03], [2.78, 15.54, 10.48], [6.05, 10.36, 10.61], [6.42, 15.54, 11.22], [2.25, 10.36, 11.29], [4.33, 18.13, 12.89], [4.33, 12.95, 12.89], [0.59, 10.36, 12.89], [0.59, 15.54, 12.89], [0.59, 13.19, 12.89], [0.59, 17.89, 12.89], [6.4, 10.36, 14.49], [2.22, 15.54, 14.58], [2.55, 10.36, 14.93], [5.85, 15.54, 15.02], [0.44, 12.95, 16.62], [0.44, 18.13, 16.62], [4.18, 15.54, 16.62], [4.18, 10.36, 16.62], [4.18, 18.37, 16.62], [4.18, 12.71, 16.62], [2.51, 15.54, 18.22], [5.81, 10.36, 18.32], [6.14, 15.54, 18.66], [1.96, 10.36, 18.75], [4.03, 18.13, 20.36], [4.03, 12.95, 20.36], [0.3, 10.36, 20.36], [0.3, 15.54, 20.36], [0.3, 13.19, 20.36], [0.3, 17.89, 20.36], [6.1, 10.36, 21.96], [1.93, 15.54, 22.05], [2.26, 10.36, 22.4], [5.55, 15.54, 22.49], [0.16, 12.96, 24.08], [0.2, 18.12, 24.03], [3.96, 15.57, 24.17], [3.86, 10.37, 24.11], [3.89, 18.35, 24.07], [3.85, 12.75, 24.07], [2.31, 15.62, 25.8], [5.54, 10.34, 25.76], [6.16, 15.67, 26.42], [1.49, 9.62, 26.62], [4.06, 18.13, 27.55], [4.04, 12.98, 27.51], [1.32, 10.3, 28.83], [0.32, 15.2, 28.06], [0.28, 12.73, 27.6], [7.25, 17.64, 29.46], [5.32, 0.26, 29.5], [2.17, 14.98, 29.6], [1.4, 0.52, 48.14], [3.6, 20.09, 47.44], [0.96, 2.97, 47.4], [6.4, 4.01, 48.46], [5.25, 0.63, 46.0], [5.53, 3.24, 46.18], [0.23, 20.36, 45.99], [2.9, 3.93, 45.97], [6.53, 4.01, 43.92], [1.5, 3.14, 43.94], [3.98, 20.46, 43.89], [1.47, 0.57, 43.84], [2.73, 4.03, 41.82], [0.23, 20.42, 41.77], [5.23, 3.16, 41.78], [5.26, 0.53, 41.74], [1.52, 0.53, 39.7], [3.97, 20.42, 39.66], [1.49, 3.16, 39.66], [6.46, 4.03, 39.62], [5.22, 0.57, 37.59], [5.21, 3.15, 37.54], [0.24, 20.43, 37.55], [2.77, 3.98, 37.51], [6.48, 3.99, 35.48], [1.43, 3.12, 35.48], [3.99, 20.41, 35.42], [1.47, 0.55, 35.38], [2.69, 4.0, 33.46], [0.31, 20.46, 33.18], [5.2, 3.18, 33.29], [5.3, 0.54, 33.32], [1.53, 0.54, 31.09], [6.31, 6.59, 31.19], [1.4, 3.14, 31.29], [6.37, 3.97, 31.13], [6.38, 14.33, 48.14], [1.11, 13.19, 47.44], [5.94, 16.79, 47.4], [3.91, 17.83, 48.46], [2.76, 14.45, 46.0], [3.04, 17.05, 46.18], [5.21, 13.45, 45.99], [0.4, 17.75, 45.97], [4.03, 17.82, 43.92], [6.48, 16.96, 43.94], [1.49, 13.55, 43.89], [6.46, 14.38, 43.84], [0.23, 17.84, 41.82], [5.21, 13.51, 41.77], [2.74, 16.97, 41.78], [2.77, 14.34, 41.74], [6.51, 14.34, 39.7], [1.48, 13.51, 39.66], [6.48, 16.97, 39.66], [3.97, 17.84, 39.62], [2.73, 14.39, 37.59], [2.72, 16.96, 37.54], [5.23, 13.52, 37.55], [0.28, 17.8, 37.51], [4.0, 17.79, 35.49], [6.46, 17.0, 35.41], [1.47, 13.5, 35.43], [6.46, 14.42, 35.41], [0.21, 17.87, 33.33], [5.24, 13.55, 33.31], [2.68, 16.97, 33.33], [2.76, 14.34, 33.33], [6.23, 14.23, 31.09], [3.94, 20.44, 31.28], [6.36, 16.79, 31.26], [3.94, 17.85, 31.27], [3.89, 7.42, 48.14], [6.09, 6.28, 47.44], [3.45, 9.88, 47.4], [1.42, 10.92, 48.46], [0.26, 7.54, 46.0], [0.55, 10.14, 46.18], [2.72, 6.55, 45.99], [5.39, 10.84, 45.97], [1.54, 10.91, 43.92], [3.99, 10.05, 43.94], [6.47, 6.64, 43.89], [3.96, 7.47, 43.84], [5.22, 10.93, 41.82], [2.72, 6.6, 41.77], [0.24, 10.07, 41.78], [0.28, 7.44, 41.74], [4.01, 7.43, 39.7], [6.46, 6.6, 39.66], [3.98, 10.06, 39.66], [1.48, 10.93, 39.62], [0.23, 7.48, 37.59], [0.23, 10.06, 37.54], [2.74, 6.61, 37.55], [5.26, 10.89, 37.51], [1.51, 10.87, 35.44], [3.96, 10.06, 35.43], [6.47, 6.62, 35.4], [3.96, 7.5, 35.41], [5.25, 10.97, 33.42], [2.71, 6.57, 33.35], [0.23, 10.04, 33.25], [0.26, 7.41, 33.22], [3.87, 7.36, 31.27], [1.24, 13.73, 31.32], [4.04, 9.9, 31.31], [1.62, 11.11, 31.24]], "relaxed_positions_A": [[2.5, 20.72, 7.56], [6.34, 5.17, 7.54], [0.66, 2.61, 9.27], [0.66, 7.75, 9.27], [4.56, 5.18, 8.99], [4.32, 20.72, 9.03], [4.38, 7.99, 9.04], [4.38, 2.37, 9.03], [2.78, 5.18, 10.48], [6.05, 0.0, 10.61], [6.42, 5.18, 11.22], [2.25, 20.72, 11.29], [4.33, 7.77, 12.89], [4.33, 2.59, 12.89], [0.59, 0.0, 12.89], [0.59, 5.18, 12.89], [0.59, 2.83, 12.89], [0.59, 7.53, 12.89], [6.4, 0.0, 14.49], [2.22, 5.18, 14.58], [2.55, 0.0, 14.93], [5.85, 5.18, 15.02], [0.44, 2.59, 16.62], [0.44, 7.77, 16.62], [4.18, 5.18, 16.62], [4.18, 0.0, 16.62], [4.18, 8.01, 16.62], [4.18, 2.35, 16.62], [2.51, 5.18, 18.22], [5.81, 0.0, 18.32], [6.14, 5.18, 18.66], [1.96, 0.0, 18.75], [4.03, 7.77, 20.36], [4.03, 2.59, 20.36], [0.3, 0.0, 20.36], [0.3, 5.18, 20.36], [0.3, 2.83, 20.36], [0.3, 7.53, 20.36], [6.1, 0.0, 21.96], [1.93, 5.18, 22.05], [2.26, 0.0, 22.4], [5.55, 5.18, 22.49], [0.14, 2.66, 24.05], [0.12, 7.72, 24.01], [3.87, 5.22, 24.1], [3.9, 20.72, 24.07], [3.85, 8.02, 24.01], [3.88, 2.36, 23.98], [2.15, 5.23, 25.68], [5.62, 20.7, 25.7], [5.8, 5.29, 25.96], [1.69, 20.43, 26.97], [4.03, 7.66, 27.53], [3.95, 2.56, 27.37], [0.13, 0.1, 28.71], [7.34, 5.07, 28.17], [0.11, 2.84, 27.54], [7.3, 7.21, 29.12], [5.21, 10.56, 29.6], [2.52, 4.3, 29.83], [2.5, 10.36, 7.56], [6.34, 15.54, 7.54], [0.66, 12.97, 9.27], [0.66, 18.11, 9.27], [4.56, 15.54, 8.99], [4.32, 10.36, 9.03], [4.38, 18.35, 9.04], [4.38, 12.73, 9.03], [2.78, 15.54, 10.48], [6.05, 10.36, 10.61], [6.42, 15.54, 11.22], [2.25, 10.36, 11.29], [4.33, 18.13, 12.89], [4.33, 12.95, 12.89], [0.59, 10.36, 12.89], [0.59, 15.54, 12.89], [0.59, 13.19, 12.89], [0.59, 17.89, 12.89], [6.4, 10.36, 14.49], [2.22, 15.54, 14.58], [2.55, 10.36, 14.93], [5.85, 15.54, 15.02], [0.44, 12.95, 16.62], [0.44, 18.13, 16.62], [4.18, 15.54, 16.62], [4.18, 10.36, 16.62], [4.18, 18.37, 16.62], [4.18, 12.71, 16.62], [2.51, 15.54, 18.22], [5.81, 10.36, 18.32], [6.14, 15.54, 18.66], [1.96, 10.36, 18.75], [4.03, 18.13, 20.36], [4.03, 12.95, 20.36], [0.3, 10.36, 20.36], [0.3, 15.54, 20.36], [0.3, 13.19, 20.36], [0.3, 17.89, 20.36], [6.1, 10.36, 21.96], [1.93, 15.54, 22.05], [2.26, 10.36, 22.4], [5.55, 15.54, 22.49], [0.16, 12.96, 24.09], [0.2, 18.12, 24.04], [3.95, 15.57, 24.15], [3.86, 10.36, 24.09], [3.89, 18.36, 24.06], [3.85, 12.72, 24.06], [2.3, 15.61, 25.77], [5.54, 10.34, 25.72], [6.16, 15.65, 26.42], [1.5, 9.66, 26.57], [4.06, 18.11, 27.55], [4.04, 12.99, 27.51], [1.31, 10.26, 28.82], [0.3, 15.18, 28.09], [0.32, 12.75, 27.58], [7.27, 17.64, 29.44], [5.34, 0.24, 29.48], [2.16, 14.98, 29.59], [1.37, 0.51, 48.14], [3.57, 20.09, 47.44], [0.92, 2.97, 47.4], [6.37, 4.01, 48.46], [5.22, 0.63, 46.0], [5.5, 3.23, 46.19], [0.19, 20.36, 45.99], [2.86, 3.93, 45.97], [6.49, 4.0, 43.92], [1.47, 3.14, 43.94], [3.95, 20.45, 43.89], [1.44, 0.56, 43.84], [2.69, 4.02, 41.82], [0.2, 20.41, 41.77], [5.2, 3.15, 41.78], [5.23, 0.52, 41.74], [1.49, 0.52, 39.7], [3.94, 20.41, 39.67], [1.46, 3.15, 39.66], [6.43, 4.02, 39.62], [5.19, 0.57, 37.59], [5.18, 3.15, 37.54], [0.21, 20.42, 37.55], [2.74, 3.98, 37.51], [6.46, 3.98, 35.48], [1.42, 3.12, 35.49], [3.96, 20.4, 35.42], [1.44, 0.56, 35.36], [2.66, 4.01, 33.47], [0.29, 20.46, 33.17], [5.18, 3.2, 33.3], [5.28, 0.54, 33.32], [1.57, 0.56, 31.11], [6.33, 6.56, 31.17], [1.39, 3.19, 31.28], [6.35, 3.95, 31.1], [6.35, 14.33, 48.14], [1.08, 13.18, 47.44], [5.91, 16.78, 47.4], [3.88, 17.82, 48.46], [2.72, 14.44, 46.0], [3.01, 17.05, 46.19], [5.18, 13.45, 45.99], [0.37, 17.74, 45.97], [4.0, 17.82, 43.92], [6.45, 16.96, 43.94], [1.45, 13.55, 43.89], [6.42, 14.38, 43.84], [0.2, 17.84, 41.82], [5.18, 13.51, 41.77], [2.7, 16.97, 41.78], [2.74, 14.34, 41.74], [6.47, 14.34, 39.7], [1.45, 13.51, 39.67], [6.44, 16.97, 39.66], [3.94, 17.84, 39.62], [2.69, 14.38, 37.59], [2.69, 16.96, 37.54], [5.2, 13.52, 37.55], [0.24, 17.79, 37.51], [3.99, 17.78, 35.5], [6.45, 17.0, 35.4], [1.45, 13.5, 35.43], [6.44, 14.42, 35.41], [0.2, 17.87, 33.33], [5.23, 13.55, 33.3], [2.69, 16.98, 33.33], [2.75, 14.34, 33.32], [6.23, 14.23, 31.08], [3.96, 20.42, 31.29], [6.37, 16.79, 31.26], [3.95, 17.84, 31.26], [3.86, 7.42, 48.14], [6.06, 6.27, 47.44], [3.41, 9.87, 47.4], [1.39, 10.92, 48.46], [0.23, 7.53, 46.0], [0.52, 10.14, 46.19], [2.69, 6.54, 45.99], [5.35, 10.84, 45.97], [1.51, 10.91, 43.92], [3.96, 10.05, 43.94], [6.44, 6.64, 43.89], [3.93, 7.47, 43.84], [5.19, 10.93, 41.82], [2.69, 6.6, 41.77], [0.21, 10.06, 41.78], [0.24, 7.43, 41.74], [3.98, 7.43, 39.7], [6.43, 6.6, 39.67], [3.95, 10.06, 39.66], [1.45, 10.93, 39.62], [0.2, 7.48, 37.59], [0.2, 10.05, 37.54], [2.7, 6.61, 37.55], [5.23, 10.89, 37.51], [1.5, 10.86, 35.44], [3.95, 10.07, 35.43], [6.45, 6.62, 35.4], [3.94, 7.5, 35.41], [5.25, 10.97, 33.42], [2.7, 6.59, 33.34], [0.23, 10.05, 33.24], [0.24, 7.4, 33.21], [3.91, 7.38, 31.29], [1.24, 13.72, 31.31], [4.06, 9.93, 31.31], [1.62, 11.1, 31.21]], "largest_force_eV_per_A": 0.025}, "notes_on_the_results": {"warnings": ["In r²SCAN's narrower gaps the two crystals' bands overlap, so charge that passes between them may make the offsets too small.", "The joined cell has rearranged, moving an atom of Cl in CsAuCl₃ by 1.6 Å, and another search could end elsewhere.", "The crystals have begun to react or mix, and the values include that. These atoms have lost at least half of their shortest bonds to their own crystal, and are bonded to the other: 2 Cl of CsAuCl₃ (from Au to Al)."]}, "run_times": ["structure search with the learned potential PET-MAD and D3 (228 atoms): 544 s on 16 vCPUs (AMD EPYC).", "r²SCAN+rVV10 potentials and edges of a bulk crystal in our DFT code, 2 runs (8 to 10 atoms): 8 s each on 16 vCPUs (AMD EPYC).", "HSE06 band edges of a bulk crystal in our DFT code, 2 runs (8 to 10 atoms): 12 to 17 s each on 16 vCPUs (AMD EPYC).", "r²SCAN+rVV10 relaxation of a slab in our DFT code, 3 runs (108 to 228 atoms): 203 to 1,811 s each on 16 vCPUs (Intel Xeon).", "r²SCAN+rVV10 single point of a slab in our DFT code (228 atoms): 600 s on 60 vCPUs (Intel Xeon).", "r²SCAN+rVV10 single point of a slab in our DFT code, 2 runs (108 to 120 atoms): 297 to 367 s each on 16 vCPUs (Intel Xeon)."]}